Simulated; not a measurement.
{"reaction": "TaBr5 + CH3SH → Ta(CH3S)Br4 + HBr", "what": "Protolysis in the gas: the CH3S of CH3SH takes the place of Br on Ta, and that leaves with its H.", "about": "One reaction of two uncharged molecules in the gas. The first is a precursor for atomic layer or chemical vapour deposition, a fragment of one or the product of its earlier exchanges, and the other a co-reactant, etchant, by-product or radical that it may meet. Such reactions run where doses overlap, and are only analogues of those on a surface. The reaction was listed by rule, so the same pair may react faster in another way, and its molecules may never have been made. Each is taken as a monomer, though some, such as BH3 and many of Al's, dimerise. Formulas show which atoms are joined, and no multiple bonds.", "method": {"program": "PySCF 2.15.1, in Gaussian basis sets with density fitting. Elements beyond Kr have scalar-relativistic core potentials, and lighter ones no relativity.", "search": "The learned potential OrbMol-v2 searched each molecule's shapes, conformers and spins. It sought the path from random guesses with the bonds half made, and by drawing the free molecules together, and followed each saddle down on both sides. Isomers of one complex are taken to interconvert freely.", "structures": "The lowest few forms of each molecule and the lowest path's saddles were relaxed in ωB97X-D3(BJ), in def2-TZVP with def2-SVP on C and H. So were that path's intermediates, and the reactants' complex and the deepest one where the potential binds them by over 34 kJ/mol, in one whole spin. That functional also gave the harmonic vibrations (by finite differences), the dipoles, the Mayer bond orders and the Hirshfeld charges, whose free atoms are spherical, spin-restricted Hartree–Fock ones.", "energies": "Single points on those structures in def2-TZVPD, with no counterpoise correction. ωB97M-V is the main method, and each molecule has the spin that is lowest in it. Open shells are unrestricted, and so is a singlet saddle, pair's complex or molecule with a partly filled d shell, where ωB97X-D3(BJ) finds that lower. Those states were tested for stability only in that functional, from which the others start. The d⁰ molecules of Cr, Ru and Os were tested too, unless a doubt says otherwise, but are taken as open shells only where all four functionals prefer that by 8 kJ/mol or more, since exact exchange favours it. Other singlet molecules are restricted and untested. r²SCAN has no exact exchange, and usually puts barriers too low. Spin–orbit coupling is left out, but for the levels of free O, OH and halogen atoms, which are from separate first-order PBE0 runs in our DFT code.", "CCSD(T)": "On restricted Hartree–Fock orbitals with a frozen core, in def2-TZVPP, plus MP2's change on going to def2-QZVPP. It isn't extrapolated to a complete basis. Transition metals' outer s and p shells, and the d shells of Ga to Br and In to I, are correlated in these valence bases with no counterpoise correction, which overbinds their saddles and complexes (by up to 26 kJ/mol, or 39%, in a few tests in MP2).", "thermal_terms": "Ideal gases at 1 bar, of rigid rotors with unscaled harmonic vibrations, each in one conformer. The entropy of modes under about 100 cm⁻¹ is damped by Grimme's formula. All the methods share these terms.", "rates": "Transition-state theory from the free reactants over each saddle, with Eckart's tunnelling. That is in series with their meeting, as hard spheres 5 Å across, and with the products' parting, by detailed balance with such a meeting (or for a single product, with its falling apart at kT/h). They're forward rates, in the limit of high pressure, with any complex in a steady state. An error of 10 kJ/mol changes one eightfold at 300 °C. The shared entropies' error can be tenfold too, and isn't in the spread."}, "known_errors": ["Against measurements on small molecules, ωB97M-V missed three of our five marks. Its reaction enthalpies are off by 7 kJ/mol on average (8%) in 27 cases with no transition metal, which passed, and by 20 (24%) in 14 with one, which missed. Its 16 rates of abstraction are off threefold on average, which passed. Its 12 other rates are off twentyfold, and their changes between like cases by 106%, which missed. The worst are its only two of transition metals: Ti(NMe2)4 with NH3 is ten million times too slow, for no known reason, and Fe(CO)4 with H2, which changes spin, 20,000 times too fast. Its 20 activation energies are off by 7 kJ/mol (42%), which missed. In that order CCSD(T), which lacks that Ti case, is off by 6%, 16%, elevenfold, eightfold and 21%. Four more cases have no calculated rate. Nearly all the rates are of silanes and germanes, and none is of Mo, W, Ru, Rh or Ir, nor of an exchange between centres, a silylation, an addition to an oxo or a transfer of O.", "In 47 random cases with a rate, most of them small, a separate search from other random starts gave one over ten times higher in 1 (2%), by 300,000 times, and over ten times lower in 2.", "DFT refines only the potential's lowest saddle for a stage, unless that fails. "], "molecules": {"TaBr5": {"spin": "singlet", "reacting_bonds": ["Ta–Br 2.46 Å, order 1.15"], "charges_e": ["Ta +0.48"], "dipole_D": 0.01, "symmetry_number": 6}, "CH3SH": {"spin": "singlet", "reacting_bonds": ["H–S 1.34 Å, order 0.98"], "dipole_D": 1.59, "symmetry_number": 1}, "Ta(CH3S)Br4": {"spin": "singlet", "reacting_bonds": ["Ta–S 2.33 Å, order 1.34"], "charges_e": ["Ta +0.46"], "dipole_D": 2.12, "symmetry_number": 1}, "HBr": {"spin": "singlet", "reacting_bonds": ["H–Br 1.42 Å, order 0.99"], "dipole_D": 0.95, "symmetry_number": 1}}, "reaction_enthalpy_at_298_K_kJ_mol": {"ωB97M-V": 16.5, "PW6B95-D3(BJ)": 15.8, "PBE0-D3(BJ)": 14.2, "r²SCAN-D4": 15.3, "CCSD(T)": 11.8, "range": "4.7 kJ/mol, 32% of their mean size", "signs": "agree"}, "of_which_zero_point_kJ_mol": -3.2, "reaction_entropy_at_298_K_J_mol_K": -13.4, "ωB97M-V_reaction_free_energy_at_1_bar_kJ_mol": {"100 °C": 21.6, "200 °C": 22.9, "300 °C": 24.1, "400 °C": 25.2}, "paths": [{"whole_spin": "singlet", "tries": 192, "path": "The lowest found. A lower one may exist.", "stages": [{"saddle_between": "the reactants' complex and the products' complex, by descents in DFT", "imaginary_mode_cm-1": "249i", "enthalpy_over_the_free_reactants_at_298_K_kJ_mol": {"ωB97M-V": 20.1, "PW6B95-D3(BJ)": 11.0, "PBE0-D3(BJ)": 5.5, "r²SCAN-D4": 9.3, "range": "14.6 kJ/mol, 127% of their mean size", "signs": "agree"}, "of_which_zero_point_kJ_mol": -3.0, "entropy_at_298_K_J_mol_K": -167.2, "parting": ["Ta–Br 2.91 Å, order 0.44", "H–S 1.94 Å, order 0.19"], "forming": ["Ta–S 2.46 Å, order 0.99", "H–Br 1.51 Å, order 0.73"], "charge_on_the_first_reactants_atoms_e": -0.01, "structure_Å": "Ta 0.00 0.00 0.00; Br -0.80 2.75 0.53; Br 0.71 -2.26 -0.36; Br -1.86 -0.55 1.49; Br 1.93 1.08 -1.06; Br -1.45 0.35 -1.94; C 0.45 0.35 3.53; H 0.21 -0.72 3.63; H 1.14 0.64 4.34; H -0.47 0.94 3.61; S 1.30 0.67 1.98; H 0.31 2.25 1.43"}], "lowest_complexes_found": [{"what": "the reactants' complex", "enthalpy_over_the_free_reactants_at_298_K_kJ_mol": {"ωB97M-V": -73.6, "PW6B95-D3(BJ)": -76.5, "PBE0-D3(BJ)": -76.1, "r²SCAN-D4": -67.9, "range": "8.6 kJ/mol, 12% of their mean size", "signs": "agree"}, "entropy_at_298_K_J_mol_K": -158.8, "parting": ["Ta–Br 2.48 Å, order 1.10", "H–S 1.34 Å, order 0.94"], "forming": ["Ta–S 2.69 Å, order 0.53", "H–Br 2.96 Å, order 0.00"], "charge_on_the_first_reactants_atoms_e": -0.24}]}], "rates": {"°C": [100, 200, 300, 400], "log10_rate_constant_cm3_per_molecule_and_s": {"ωB97M-V": [-18.0, -17.3, -16.7, -16.4], "PW6B95-D3(BJ)": [-16.7, -16.3, -15.9, -15.6], "PBE0-D3(BJ)": [-16.0, -15.7, -15.4, -15.2], "r²SCAN-D4": [-16.5, -16.1, -15.8, -15.5], "range": [2.0, 1.6, 1.3, 1.2]}, "ωB97M-V_log10_chance_per_collision": [-8.5, -7.8, -7.4, -7.0], "ωB97M-V_limited_at_300_°C_by": "a saddle", "ωB97M-V_tunnelling_factor_at_the_highest_saddle": [1.0, 1.0, 1.0, 1.0]}, "run_times": ["search over shapes, conformers and spins, with the learned potential OrbMol-v2, 4 runs (2 to 10 atoms): 14 to 26 s each on 4 vCPUs (AMD EPYC, Intel Xeon).", "ωB97X-D3(BJ) relaxations and vibrations, and single points in four functionals, in PySCF (6 atoms): 1,615 s on 8 vCPUs (AMD EPYC).", "ωB97X-D3(BJ) relaxations and vibrations, and single points in four functionals, in PySCF, 2 runs (2 to 6 atoms): 10 to 39 s each on 4 vCPUs (AMD EPYC).", "ωB97X-D3(BJ) relaxations and vibrations, and single points in four functionals, in PySCF (10 atoms): 765 s on 16 vCPUs (AMD EPYC).", "search for a reaction's path, with the learned potential OrbMol-v2, 2 runs (12 atoms): 272 to 750 s each on 16 vCPUs (AMD EPYC).", "ωB97X-D3(BJ) saddle search and vibrations, and single points in four functionals, in PySCF (12 atoms): 6,616 s on 16 vCPUs (AMD EPYC).", "ωB97X-D3(BJ) relaxation of a complex, its vibrations, and single points in four functionals, in PySCF (12 atoms): 1,894 s on 16 vCPUs (AMD EPYC).", "CCSD(T) in a triple-zeta basis, and MP2 in that and a quadruple-zeta one, in PySCF, 2 runs (6 to 10 atoms): 2,667 to 4,398 s each on 32 vCPUs (AMD EPYC).", "CCSD(T) in a triple-zeta basis, and MP2 in that and a quadruple-zeta one, in PySCF, 2 runs (2 to 6 atoms): 6 to 28 s each on 4 vCPUs (AMD EPYC)."]}